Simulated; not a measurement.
{"material": "F-43m CdSe(110) on F-43m CdS(110)", "family": "junctions of semiconductors and insulators", "design": {"substrate": "CdS F-43m", "film": "CdSe F-43m", "fit": 1}, "method": "One abrupt interface between two stoichiometric slabs in vacuum, at 0 K, with the film strained to the substrate. The bulk runs that line the slabs up are on that build too, but HSE06's edges are from an earlier one, and keep the places that they have there against the middle of r²SCAN+rVV10's gap. Indices are on the axes of each space group's standard setting. Each crystal was relaxed beforehand in r²SCAN+rVV10 in VASP. The learned potential PET-MAD ranked its faces and endings, and with D3 chose the arrangement, and but for magnetic metals and some other magnets set the film's thinning and inner displacements and each slab's far face, which DFT holds as they are. On earlier builds of our DFT code (PAW, 480 eV, dipole correction), r²SCAN+rVV10 first relaxed up to 6 Å on each side of the interface, and the same atoms of each slab alone, for up to three pairs of endings. The values are those of the pair with the highest work of separation less the cost of its two cuts, which is the potential's less what the bare slabs gain in DFT. Band edges are those of the unstrained bulk crystals in HSE06, plus any spin–orbit shift, lined up by the atoms' potentials in each slab's middle, and followed to the interface along any field there. The spin–orbit shifts of CdS and CdSe are from r²SCAN in VASP.", "check_against_measurements": {"summary": "The valence offsets were compared with published measurements on 103 pairs, whatever face was measured, and the conduction offsets on 40, many of them derived from measured gaps. They were 0.91 and 0.93 eV off (root mean square). Half of the valence offsets were within 0.38 eV, but 19 missed by over 1 eV, and the worst by 3.9 eV. Sorted afterwards, those with a face that is said to be made neutral by a partly filled plane, or with a warning of a field, did no better than predicting no change, and those with a gap of over 6 eV were about 1.2 eV off. The work and the dipole are unchecked. About a fifth of the library was added after this comparison: most of its magnets, ordered alloys and semimetals, every crystal of over 24 atoms, and those with Pr, Nd or a noble gas.", "properties": {"valence offset": {"bar": "missed, with a mean error in a change of 0.92 eV, against a bar of 0.35 and 1.76 for predicting no change", "least_change_taken_as_resolved": "0.95 eV"}, "conduction offset": {"bar": "missed, with a mean error in a change of 0.70 eV, against a bar of 0.35 and 1.42 for predicting no change", "least_change_taken_as_resolved": "0.95 eV"}}}, "known_limit": "Our DFT code often warns that a k-mesh, which is shifted off Γ, lacks the crystal's symmetry. For 107 bulk crystals with that warning, the HSE06 gaps were within 0.1 eV of VASP's. Its effect on the slabs is untested.", "warnings": ["Nothing tests how far the two crystals would react in time, or whether this interface could be grown. Other faces, endings or oxygen contents can give very different values."], "caution": "Some of these results are doubtful; see the notes after them.", "substrate": {"formula": "CdS", "space_group": "F-43m", "lattice_lengths_A": [5.862, 5.862, 5.862], "face": "(110)", "cells_in_the_ending": 1, "outer_planes_before_relaxing": "CdS, CdS at 2.1 Å", "on_the_relaxed_bare_face": "each element's outermost atom lies at a depth of 0.0 Å for S and 0.6 Å for Cd", "hse06_gap_eV": 2.11, "r2scan_rvv10_gap_without_spin_orbit_coupling_eV": 1.51, "spin_orbit_coupling_included": true, "bare_ionisation_energy_eV": 6.68, "bare_electron_affinity_eV": 4.57}, "film": {"formula": "CdSe", "space_group": "F-43m", "lattice_lengths_A": [6.111, 6.111, 6.111], "face": "(110)", "cells_in_the_ending": 1, "outer_planes_before_relaxing": "CdSe, CdSe at 2.2 Å", "on_the_relaxed_bare_face": "each element's outermost atom lies at a depth of 0.0 Å for Se and 0.8 Å for Cd", "note": "The lattice lengths are the unstrained crystal's, and the bare levels the strained film's.", "hse06_gap_eV": 1.39, "r2scan_rvv10_gap_without_spin_orbit_coupling_eV": 1.02, "spin_orbit_coupling_included": true, "bare_ionisation_energy_eV": 6.11, "bare_electron_affinity_eV": 4.72}, "fit": "1 cell of CdSe(110) on 1 of CdS(110), with [1-10] along [1-10], in 24.3 Å² and 44 atoms; the film is strained by −4.1% and −4.1% in the plane and +4.4% along its normal", "values": {"valence_offset_eV": 0.56, "conduction_offset_eV": -0.16, "work_of_separation_J_per_m2": 1.07, "shortest_distance_across_A": 2.53, "interface_dipole_eV": -0.0, "alignment": "straddling (type I), with the lower conduction edge in CdSe and the higher valence edge in CdSe"}, "standard_errors": {}, "definitions": {"valence_offset_eV": "The film's valence edge less the substrate's.", "conduction_offset_eV": "The film's conduction edge less the substrate's.", "work_of_separation_J_per_m2": "The energy to part the interface into two relaxed slabs, with the film still strained.", "shortest_distance_across_A": "The shortest distance between an atom of the substrate and one of the film.", "interface_dipole_eV": "How far joining raises the film's levels against the substrate's, from where a common vacuum level puts them."}, "search": ["the learned potential PET-MAD, with D3's dispersion, relaxed 32 placings, and has a work of separation of 1.07 J/m² for this one", "CdS ends, before relaxing and in one cell of its face, in CdS, CdS at 2.1 Å", "CdSe ends, before relaxing and in one cell of its face, in CdSe, CdSe at 2.2 Å"], "other_endings": [], "bonding": "shortest distance across 2.53 Å (Cd–S, the film's atom first); contacts within 1.17 times their covalent radii and 0.7 Å of both atoms' shortest: Cd–S 4.1 per nm² at 2.53 Å, Se–Cd 4.1 per nm² at 2.63 Å", "structure": {"cell_A": [[4.145, 0.0, 0.0], [0.0, 5.862, 0.0], [0.0, 0.0, 60.48]], "symbols": "Cd S Cd S Cd S Cd S Cd S Cd S Cd S Cd S Cd S Cd S Cd S Cd Se Cd Se Cd Se Cd Se Cd Se Cd Se Cd Se Cd Se Cd Se Cd Se Cd Se", "substrate_atoms": 22, "positions_from_the_learned_potential_A": [[0.01, 0.44, 8.03], [2.08, 1.59, 7.38], [2.08, 2.96, 9.48], [0.01, 4.42, 9.65], [0.0, 0.05, 11.71], [2.08, 1.51, 11.62], [2.07, 2.93, 13.72], [0.0, 4.4, 13.72], [0.0, 0.0, 15.8], [2.07, 1.47, 15.8], [2.07, 2.93, 17.87], [0.0, 4.4, 17.87], [0.0, 0.0, 19.94], [2.07, 1.47, 19.94], [2.07, 2.93, 22.01], [0.0, 4.4, 22.01], [0.0, 0.01, 24.07], [2.08, 1.47, 24.08], [2.08, 2.94, 26.14], [0.01, 4.4, 26.13], [0.01, 0.01, 28.18], [2.08, 1.46, 28.2], [2.1, 3.3, 52.32], [0.03, 4.59, 53.1], [0.03, 5.75, 50.76], [2.1, 1.47, 50.53], [2.1, 2.88, 48.31], [0.03, 4.46, 48.41], [0.02, 5.76, 46.11], [2.09, 1.48, 46.11], [2.09, 2.83, 43.86], [0.02, 4.41, 43.86], [0.02, 5.76, 41.6], [2.09, 1.48, 41.6], [2.09, 2.83, 39.35], [0.02, 4.41, 39.35], [0.02, 5.76, 37.1], [2.09, 1.48, 37.09], [2.09, 2.82, 34.84], [0.02, 4.4, 34.86], [0.01, 5.75, 32.61], [2.09, 1.47, 32.59], [2.09, 2.81, 30.33], [0.01, 4.4, 30.36]], "relaxed_positions_A": [[0.01, 0.44, 8.03], [2.08, 1.59, 7.38], [2.08, 2.96, 9.48], [0.01, 4.42, 9.65], [0.0, 0.05, 11.71], [2.08, 1.51, 11.62], [2.07, 2.93, 13.72], [0.0, 4.4, 13.72], [0.0, 0.0, 15.8], [2.07, 1.47, 15.8], [2.07, 2.93, 17.87], [0.0, 4.4, 17.87], [0.0, 0.0, 19.94], [2.07, 1.47, 19.94], [2.07, 2.93, 22.01], [0.0, 4.4, 22.01], [0.0, 0.01, 24.07], [2.08, 1.47, 24.08], [2.08, 2.95, 26.15], [0.01, 4.4, 26.13], [0.01, 0.01, 28.18], [2.08, 1.46, 28.2], [2.1, 3.3, 52.34], [0.02, 4.58, 53.12], [0.02, 5.74, 50.78], [2.09, 1.46, 50.55], [2.1, 2.87, 48.33], [0.02, 4.46, 48.43], [0.02, 5.75, 46.13], [2.09, 1.47, 46.13], [2.09, 2.82, 43.88], [0.02, 4.4, 43.88], [0.02, 5.75, 41.62], [2.09, 1.47, 41.62], [2.09, 2.82, 39.37], [0.02, 4.4, 39.37], [0.02, 5.75, 37.12], [2.09, 1.47, 37.11], [2.09, 2.81, 34.85], [0.02, 4.4, 34.87], [0.01, 5.74, 32.62], [2.09, 1.47, 32.6], [2.08, 2.8, 30.34], [0.01, 4.4, 30.36]], "largest_force_eV_per_A": 0.007}, "notes_on_the_results": {"warnings": [""]}, "run_times": ["structure search with the learned potential PET-MAD and D3 (44 atoms): 78 s on 16 vCPUs (AMD EPYC).", "r²SCAN+rVV10 potentials and edges of a bulk crystal in our DFT code, 2 runs (2 atoms): 6 to 13 s each on 16 vCPUs (Intel Xeon).", "HSE06 band edges of a bulk crystal in our DFT code, 2 runs (2 atoms): 7 to 11 s each on 16 vCPUs (Intel Xeon).", "r²SCAN+rVV10 relaxation of a slab in our DFT code, 3 runs (22 to 44 atoms): 25 to 46 s each on 16 vCPUs (AMD EPYC, Intel Xeon).", "r²SCAN+rVV10 single point of a slab in our DFT code, 3 runs (22 to 44 atoms): 13 to 47 s each on 16 vCPUs (AMD EPYC).", "r²SCAN+rVV10 single point of a slab in our DFT code, 6 runs (22 to 44 atoms): 13 to 176 s each on 8 vCPUs (AMD EPYC, Intel Xeon).", "potentials and band edges of a bulk crystal in our DFT code, in r²SCAN+rVV10, 2 runs (2 atoms): 4 s each on 16 vCPUs (AMD EPYC).", "r²SCAN+rVV10 relaxation of a slab in our DFT code (44 atoms): 73 s on 16 vCPUs (AMD EPYC).", "r²SCAN+rVV10 relaxation of a slab in our DFT code, 2 runs (22 atoms): 41 to 52 s each on 8 vCPUs (AMD EPYC, Intel Xeon).", "HSE06 band edges of CdS, at listed points and over the zone, in our DFT code (2 atoms): 10 s on 16 vCPUs (AMD EPYC).", "HSE06 band edges of CdSe, at listed points and over the zone, in our DFT code (2 atoms): 10 s on 16 vCPUs (AMD EPYC)."]}